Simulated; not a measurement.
{"formula": "V2RhAl2", "space_group": "I4/mmm", "property": "orbital make-up of the electronic states", "method": {"name": "r²SCAN, with Löwdin's projections of the states", "program": "our DFT code", "known_error": "In our tests on 61 crystals, our DFT code and VASP agreed within 0.05 eV on a centre and 1 point on a share nine times in ten, but another choice of orbitals often changes a share by 10 to 60% of itself, and typically moves a centre by 0.1 eV, or by 0.3 for an early metal's d and 0.7 for a metal's p."}, "notes": ["Our DFT code projects the states on free atoms' orbitals, made orthogonal by Löwdin's method, and our own script averages over energy, so counts and shares are approximate.", "A shell's centre is the mean energy of the middle 80% of its filled states, over all its element's atoms, and its marks are the means around their 10% and 90% points. Its count includes its share of the bonds, so a formally empty shell has one too.", "Energies are from the Fermi level, and states are counted down to −12 eV, or −17 for V 3d and Al 3p. A shell may have gaps between its marks, so its centre is a mean and needn't be a level. Weight in a distant band can pull a mark far out, and the centre too.", "Densities of states are of both spins, and are converged to about 5%, except beside narrow peaks and in dips. Those at the Fermi level are averaged over about 0.1 eV, so beside a steep edge they take in its tail.", "The rest of the states lies in shells that aren't named, such as most elements' outer s, or in no orbital, as between the atoms. Most metals' empty p shells aren't projected on, so their neighbours' counts and shares take in part of that weight."], "values": {"filled_shells": {"V 3d": {"electrons_per_atom": 4.0, "centre_eV": -1.47, "lower_mark_eV": -3.3, "upper_mark_eV": -0.3}, "Rh 4d": {"electrons_per_atom": 8.5, "centre_eV": -3.18, "lower_mark_eV": -5.4, "upper_mark_eV": -1.5}, "Al 3p": {"electrons_per_atom": 2.2, "centre_eV": -3.62, "lower_mark_eV": -7.0, "upper_mark_eV": -0.9}}, "states_at_the_fermi_level_per_eV_per_atom": 0.51, "mean_states_per_eV_per_atom_in_ranges_from_the_fermi_level": {"−1.5 to 0 eV": 0.81, "−0.3 to 0 eV": 0.61, "0 to 0.3 eV": 0.55, "0 to 1.5 eV": 0.52}, "shares_at_the_fermi_level_percent": {"V 3d": 65, "Al 3p": 15, "Rh 4d": 14, "the rest": 6}, "states_at_the_fermi_level_per_eV_per_atom_of_its_element": {"V 3d": 0.83, "Rh 4d": 0.36, "Al 3p": 0.19}}, "structure": {"cell": {"a": 3.067, "c": 14.563}, "sites": [["V", "4e", 0, 0, 0.2131], ["Rh", "2a", 0, 0, 0], ["Al", "4e", 0, 0, 0.4003]], "relaxed_in": "r²SCAN", "starting_structure": "a guess, made by putting other elements into another crystal's structure, and relaxing or resizing it with learned potentials"}, "ground_state": {"method": "r²SCAN", "program": "our DFT code", "energy_above_hull_meV_per_atom": 54, "magnetic_order": "none"}, "notes_on_the_results": {"notes": ["Within 1.5 eV of the Fermi level the density of states, per eV and atom and averaged over about 0.1 eV, is highest (1.30) at −0.80 eV. It stays above half of that from −1.03 to −0.18 eV. Within 1.5 eV of the Fermi level it is lowest (0.37) at +1.10 eV."]}, "run_times": {"this_property": ["Our DFT code, r²SCAN single point with density of states (5 atoms, 12×12×12 k-mesh, 22×22×22 k-mesh for the density of states): 11 s on 16 vCPUs (AMD EPYC)."]}}